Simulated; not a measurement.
{"formula": "Fr2Ga2As2O7", "space_group": "Imm2", "property": "band gap", "method": {"name": "HSE06, without phonons or spin–orbit coupling, but for the values that name the coupling", "program": "dft", "known_error": "In our tests on crystals other than halides to which it gave 4 to 6 eV, HSE06 missed 14 measured band gaps by 0.4 eV on average, nearly always too narrow, and 28 edges of absorption by as much, either way."}, "notes": ["HSE06's band edges were sought on its k-mesh, at points where the ground state's bands lie at or near their edges, and where its own levels pointed to a narrower gap. So a place that symmetry doesn't fix is usually taken from those bands, and is only rough.", "The change that spin–orbit coupling makes to the gap is from HSE06 made self-consistent with it.", "Coordinates of k are in the reciprocal axes of the conventional cell.", "The remaining notes are on the crystal's structure and ground state.", "Nearly all the compounds of Fr from which the hull is built are copies of like elements' compounds, so a missing competing phase is likelier than usual."], "values": {"band_gap_eV": 4.82, "gap_type": "indirect", "valence_top_at": "zone-boundary point k = (0.5, 0, 0.5)", "conduction_bottom_at": "near k = (0, 0, 0.67)", "least_direct_gap_eV": 4.88, "least_direct_gap_at": "near k = (0, 0, 0.67)", "band_gap_with_spin_orbit_eV": 4.81, "least_direct_gap_with_spin_orbit_eV": 4.86}, "structure": {"cell": {"a": 5.577, "b": 10.376, "c": 9.023}, "sites": [["Fr", "2a", 0, 0, 0], ["Fr", "2b", 0, 0.5, 0.1458], ["Ga", "4d", 0, 0.1616, 0.4073], ["As", "4d", 0, 0.294, 0.7292], ["O", "2a", 0, 0, 0.334], ["O", "4d", 0, 0.1574, 0.6121], ["O", "8e", 0.2382, 0.2426, 0.8453]], "relaxed_in": "r²SCAN", "starting_structure": "a guess, made by putting other elements into another crystal's structure, with its cell estimated from like compounds, by learned potentials and a fit to DFT's volumes"}, "ground_state": {"method": "r²SCAN", "program": "dft", "energy_above_hull_meV_per_atom": 0, "band_gap_eV": 4.04, "band_gap_with_spin_orbit_eV": 4.03, "magnetic_order": "none"}, "run_times": {"this_property": ["HSE06 single point with band energies, 2 runs (13 atoms): 20 s (3×3×3 k-mesh, bands at 1 k-point) and 24 s (24 k-points, bands at 3 k-points) on 16 vCPUs (Intel Xeon).", "HSE06+SOC single point with band energies (13 atoms, 3×3×3 k-mesh, bands at 1 k-point): 6.6 min on 32 vCPUs (Intel Xeon).", "Together these used 3.7 vCPU-hours."]}}